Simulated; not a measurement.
{"formula": "Na2LaAtO6", "space_group": "R-3", "property": "orbital make-up of the electronic states", "method": {"name": "r²SCAN, with Löwdin's projections of the states", "program": "our DFT code", "known_error": "In our tests on 61 crystals, our DFT code and VASP agreed within 0.05 eV on a centre and 1 point on a share nine times in ten, but another choice of orbitals often changes a share by 10 to 60% of itself, and typically moves a centre by 0.1 eV, or by 0.3 for an early metal's d and 0.7 for a metal's p."}, "notes": ["Our DFT code projects the states on free atoms' orbitals, made orthogonal by Löwdin's method, and our own script averages over energy, so counts and shares are approximate.", "A shell's centre is the mean energy of the middle 80% of its filled states, over all its element's atoms, and its marks are the means around their 10% and 90% points. Its count includes its share of the bonds, so a formally empty shell has one too.", "What a shell has below the lowest energy that is counted, as in the 2s bands of N, O and F, is left out, so its count can be short.", "Energies are from the valence-band top, and states are counted down to −12 eV. A shell may have gaps between its marks, so its centre is a mean and needn't be a level. Weight in a distant band can pull a mark far out, and the centre too.", "The shares of the highest filled and the lowest empty state are means over any states that are degenerate with them. Those within 0.3 eV can differ, since a flatter band nearby can outweigh that state.", "The rest of the states lies in shells that aren't named, such as most elements' outer s, or in no orbital, as between the atoms. Most metals' empty p shells aren't projected on, so their neighbours' counts and shares take in part of that weight.", "The d shell of La is wide enough to take in part of the neighbours' states, so its weight in the filled states can be too high.", "The f shell of La is empty in the free atom, so its count is mixed in from other states, and its weight in the filled states depends much on the projection.", "These states are calculated without spin–orbit coupling, which would split At 6p.", "The remaining notes are on the crystal's structure and ground state.", "Nearly all the compounds of At from which the hull is built are copies of like elements' compounds, so a missing competing phase is likelier than usual.", "Spin–orbit coupling, left out unless a result names it, is strong in At. In our r²SCAN tests it raised four astatides' formation energies by 0.2 eV per At atom, lowered KAtF₄'s by as much, and narrowed the astatides' gaps by up to 0.9 eV.", "The gap in r²SCAN is typically 20 to 30% too narrow, by our tests."], "values": {"filled_shells": {"La 5d": {"electrons_per_atom": 1.2, "centre_eV": -2.33, "lower_mark_eV": -5.4, "upper_mark_eV": -0.7}, "La 4f": {"electrons_per_atom": 0.2, "centre_eV": -1.24, "lower_mark_eV": -3.9, "upper_mark_eV": -0.2}, "At 6p": {"electrons_per_atom": 1.5, "centre_eV": -4.92, "lower_mark_eV": -5.3, "upper_mark_eV": -4.4}, "O 2p": {"electrons_per_atom": 4.9, "centre_eV": -1.49, "lower_mark_eV": -4.2, "upper_mark_eV": -0.2}}, "shares_within_0.3_eV_of_the_valence_band_top_percent": {"O 2p": 96, "La 5d": 1, "La 4f": 1, "the rest": 2}, "shares_within_0.3_eV_of_the_conduction_band_bottom_percent": {"O 2p": 63, "La 5d": 11, "La 4f": 1, "the rest": 25}, "shares_of_the_highest_filled_state_percent": {"O 2p": 97, "La 4f": 1, "the rest": 2}, "shares_of_the_lowest_empty_state_percent": {"O 2p": 62, "La 5d": 14, "the rest": 25}}, "structure": {"cell": {"a": 5.927, "c": 14.502}, "sites": [["Na", "6c", 0, 0, 0.2716], ["La", "3a", 0, 0, 0], ["At", "3b", 0, 0, 0.5], ["O", "18f", 0.0377, 0.2895, 0.5806]], "relaxed_in": "r²SCAN", "starting_structure": "a guess, made by putting other elements into another crystal's structure, with its cell estimated from like compounds, by learned potentials and a fit to DFT's volumes"}, "ground_state": {"method": "r²SCAN", "program": "our DFT code", "energy_above_hull_meV_per_atom": 50, "magnetic_order": "none"}, "run_times": {"this_property": ["Our DFT code, r²SCAN single point with density of states (10 atoms, 5×5×5 k-mesh, 12×12×12 k-mesh for the density of states): 19 s on 16 vCPUs (Intel Xeon)."]}}